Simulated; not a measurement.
{"formula": "K4Ag3O6", "space_group": "C2/m", "property": "orbital make-up of the electronic states", "method": {"name": "r²SCAN, with Löwdin's projections of the states", "program": "our DFT code", "known_error": "In our tests on 61 crystals, our DFT code and VASP agreed within 0.05 eV on a centre and 1 point on a share nine times in ten, but another choice of orbitals often changes a share by 10 to 60% of itself, and typically moves a centre by 0.1 eV, or by 0.3 for an early metal's d and 0.7 for a metal's p."}, "notes": ["Our DFT code projects the states on free atoms' orbitals, made orthogonal by Löwdin's method, and our own script averages over energy, so counts and shares are approximate.", "A shell's centre is the mean energy of the middle 80% of its filled states, over all its element's atoms, and its marks are the means around their 10% and 90% points. Its count includes its share of the bonds, so a formally empty shell has one too.", "What a shell has below the lowest energy that is counted, as in the 2s bands of N, O and F, is left out, so its count can be short.", "Energies are from the valence-band top, and states are counted down to −12 eV, or −17 for K 3p. A shell may have gaps between its marks, so its centre is a mean and needn't be a level. Weight in a distant band can pull a mark far out, and the centre too.", "The shares of the highest filled and the lowest empty state are means over any states that are degenerate with them. Those within 0.3 eV can differ, since a flatter band nearby can outweigh that state.", "The rest of the states lies in shells that aren't named, such as most elements' outer s, or in no orbital, as between the atoms. Most metals' empty p shells aren't projected on, so their neighbours' counts and shares take in part of that weight.", "The remaining notes are on the crystal's structure and ground state.", "r²SCAN can choose the wrong magnetic order, or give one to a crystal that really has none."], "caution": "The crystal's structure or ground state is in some doubt; see the notes after the results.", "structure": {"cell": {"a": 8.936, "b": 6.246, "c": 8.666, "beta": 93.32}, "sites": [["K", "4i", 0.3242, 0, 0.6261], ["K", "4i", 0.3554, 0, 0.0995], ["Ag", "2a", 0, 0, 0], ["Ag", "4i", 0.0467, 0, 0.3261], ["O", "4h", 0, 0.2087, 0.5], ["O", "8j", 0.0876, 0.2176, 0.1501]], "relaxed_in": "r²SCAN", "starting_structure": "a guess, made by putting other elements into another crystal's structure, and relaxing or resizing it with learned potentials"}, "values": {"filled_shells": {"K 3p": {"electrons_per_atom": 5.9, "centre_eV": -13.54, "lower_mark_eV": -13.7, "upper_mark_eV": -13.3}, "Ag 4d": {"electrons_per_atom": 9.2, "centre_eV": -5.11, "lower_mark_eV": -6.7, "upper_mark_eV": -2.5}, "O 2p": {"electrons_per_atom": 5.0, "centre_eV": -3.02, "lower_mark_eV": -6.1, "upper_mark_eV": -1.5}}, "shares_within_0.3_eV_of_the_valence_band_top_percent": {"O 2p": 61, "Ag 4d": 33, "the rest": 6}, "shares_within_0.3_eV_of_the_conduction_band_bottom_percent": {"O 2p": 61, "Ag 4d": 32, "the rest": 7}, "shares_of_the_highest_filled_state_percent": {"O 2p": 62, "Ag 4d": 32, "the rest": 6}, "shares_of_the_lowest_empty_state_percent": {"O 2p": 57, "Ag 4d": 34, "the rest": 9}}, "ground_state": {"method": "r²SCAN", "program": "our DFT code", "energy_above_hull_meV_per_atom": 7, "magnetic_order": "antiferromagnetic"}, "notes_on_the_results": {"notes": ["The highest energy at which K 3p holds most of the states is −13.12 eV, and the next band begins 5.95 eV above that.", "The remaining notes are on the crystal's structure and ground state.", "In r²SCAN, a gap as narrow as this crystal's is often half the real one, or less."]}, "run_times": {"this_property": ["Our DFT code, r²SCAN single point with density of states (26 atoms, 72 k-points, 462-point k-mesh for the density of states, spin-polarised): 7.1 min on 16 vCPUs (Intel Xeon)."]}}